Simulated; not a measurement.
{"title": "Diffusion of In through Nb₂N, as an interstitial", "series": ["Guests in Nb₂N, between the sites", "In in conducting nitrides, between the sites"], "method": "Plane-wave PAW DFT in our DFT code, in a neutral periodic cell of the ideal crystal, of fixed size, at 0 K, with no zero-point energy or spin–orbit coupling. The learned potential PET-OMat-S 1.0 proposed starting structures, and gives none of the values. r²SCAN relaxed them with quicker settings: a 2×2×2 k-mesh, a smearing of 0.2 eV, coarser grids, larger cores for a host's late metals, and plane waves that fade out around 390 eV. r²SCAN's energies are single points at those structures, on a 6×6×6 mesh (interpolated from a coarser one) with that cutoff at 510 eV and a search for lower electronic and magnetic states, and are extrapolated from a smearing of 0.1 eV to none. PBEsol, RPBE and optB86b-vdW gave single points on the coarse mesh, with spin only where r²SCAN has moments and with those structures stretched to each one's own lattice, and take r²SCAN's correction for the mesh.", "search": "The potential found 18 forms and tried 77 paths between them. r²SCAN then made 23 relaxations, screened the saddles that could matter by single points, and made 12 climbing-image elastic bands, from bent starts. No saddle's vibrations were calculated. The search lets the guest push out a host atom that stays near, but adds no other defect to the ideal crystal. This is diffusion through the perfect lattice, while in a real film grain boundaries are often much faster.", "definitions": "The migration barrier is the highest saddle of the lowest path found on which the guest can travel without end, over the defect's lowest form. The highest saddle over the guest's own element is the solution energy plus the barrier. The guest comes from body-centred tetragonal In. A relaxation volume is by how much the defect would swell the crystal at a fixed shape (which the bulk modulus also assumes), and directions are on the conventional cell's three axes.", "known_errors": "Interstitials' barriers in compounds haven't been checked against measurements. In tests, a final mesh 1.6 times as dense moved 9 barriers by 0.01 eV on average (0.4% of their size, and 0.03 eV at most), and 21 vacancies' formation energies by 0.03 eV on average (1.4% of their size, and 0.13 eV at most). Cells of twice the size moved 14 barriers by 0.09 eV on average (3.0% of their size, and 0.39 eV at most), and 12 vacancies' formation energies by 0.07 eV on average (2.3% of their size, and 0.29 eV at most). VASP in our DFT code's place moved 7 barriers by 0.01 eV on average (0.3% of their size, and 0.02 eV at most), and 4 vacancies' formation energies by 0.01 eV on average (0.3% of their size, and 0.02 eV at most). The search can miss a lower path or form. Of 53 routes that a test searched again, twice as hard and with other potentials, 4 ended with a saddle or a resting form over 0.1 eV lower, and 2 with one that much higher, by up to 23% of the barrier. ", "doubts": ["Some of these results are doubtful; see the notes after them."], "host": {"name": "Nb₂N", "structure": "ε-Fe₂N type, a hexagonal metal with half its octahedral holes filled", "space_group": "P-31m (162)", "r²SCAN lattice constants, Å": [5.304, 5.304, 4.977], "r²SCAN bulk modulus, GPa": 270, "supercell": "108 sites, at least 11.72 Å from their images", "formation energy, eV per atom": {"r²SCAN": -1.05, "PBEsol": -1.07, "RPBE": -0.81, "optB86b-vdW": -1.05}, "r²SCAN mean Bader charges, e": {"Nb": 0.89, "N": -1.78}, "r²SCAN chemical potentials, in eV from the pure elements'": {"Nb-rich": {"Nb": 0.0, "N": -3.15}, "N-rich": {"Nb": -1.58, "N": 0.0}}}, "values": {"migration barrier, eV": {"r²SCAN": 0.77, "PBEsol": 0.53, "RPBE": 0.63, "optB86b-vdW": 0.5}, "solution energy, eV": {"r²SCAN": 8.5, "PBEsol": 8.64, "RPBE": 8.58, "optB86b-vdW": 8.49}, "highest saddle over the guest's own element, eV": {"r²SCAN": 9.27, "PBEsol": 9.17, "RPBE": 9.21, "optB86b-vdW": 8.99}, "directions": "That barrier is for travel within the (0 0 1) plane or any equivalent.", "migration barrier in all three dimensions, eV": {"r²SCAN": 2.01, "PBEsol": 2.06, "RPBE": 1.79, "optB86b-vdW": 1.96}, "with the guest never resting on a host atom's site": {"lowest such form over the lowest of all, eV": {"r²SCAN": 0.16, "PBEsol": 0.0, "RPBE": 0.08, "optB86b-vdW": 0.0}, "migration barrier from that form, eV": {"r²SCAN": 0.61, "PBEsol": 0.53, "RPBE": 0.55, "optB86b-vdW": 0.5}}, "agreement": "r²SCAN, PBEsol, RPBE and optB86b-vdW put the migration barrier from 0.50 to 0.77 eV, a spread of 35% of r²SCAN's value."}, "rates": {"about": "Each is log₁₀ of a rate in s⁻¹, as ν exp(−E/kT) with that functional's energy. ν is 2.8 THz, the frequency in a sine-shaped well of the limiting hop's r²SCAN height, length and mass. That leaves out the entropy and the number of equivalent hops, which can add two or more decades, and an error of 0.1 eV is 0.75 decades at 400 °C.", "one interstitial's passages over the highest saddle": {"100 °C": {"r²SCAN": 2.0, "PBEsol": 5.3, "RPBE": 3.9, "optB86b-vdW": 5.7}, "400 °C": {"r²SCAN": 6.7, "PBEsol": 8.5, "RPBE": 7.7, "optB86b-vdW": 8.7}, "800 °C": {"r²SCAN": 8.8, "PBEsol": 10.0, "RPBE": 9.5, "optB86b-vdW": 10.1}}}, "the lowest form, in r²SCAN": {"form": "The guest is on a site of N, 0.41 Å from its centre. Empty or shared site: Nb (1.8 Å from the guest). An atom of Nb (2.5 Å from the guest) lies off the sites, 2.14 Å from an atom of N. An atom of N (3.3 Å from the guest) lies off the sites, 2.14 Å from an atom of Nb.", "guest's nearest atoms' distances, Å": {"Nb": [2.49, 2.55, 2.58, 2.59, 2.6, 2.69], "N": [3.06, 3.11]}, "guest's Bader charge, e": -0.86, "guest's Bader volume, Å³": 20.2, "guest's moment, μB": 0.0, "relaxation volume, Å³": 28.1, "atoms around the guest (x y z from it, Å)": "Nb -1.45 1.54 -1.32; Nb 2.28 -0.22 -1.10; Nb 1.25 1.36 1.80; Nb -1.93 -0.16 1.71; Nb -0.80 -2.17 -1.19; Nb 0.98 -1.95 1.58; N -2.75 1.29 0.36; N 2.81 1.28 0.33; N 2.74 -1.81 0.29; Nb 1.74 2.74 -0.92; N 0.08 -3.40 0.32"}, "the highest saddle, in r²SCAN": {"on a hop in which": "the guest moves 1.81 Å", "guest's nearest atoms' distances, Å": {"Nb": [2.39, 2.39, 2.7, 2.7, 2.71, 2.71], "N": [2.76, 2.76, 3.02, 3.02, 3.02, 3.02]}, "guest's Bader charge, e": -0.38, "guest's Bader volume, Å³": 17.0, "guest's moment, μB": 0.0, "relaxation volume, Å³": 21.4, "atoms around the guest (x y z from it, Å)": "Nb 0.73 -1.26 1.89; Nb -0.73 1.26 -1.89; Nb 0.40 2.34 1.29; Nb 2.23 -0.83 -1.29; Nb -2.23 0.83 1.29; Nb -0.40 -2.34 -1.29; N -1.38 2.39 0.00; N 1.38 -2.39 0.00; N 1.32 0.80 -2.60; N 1.35 0.74 2.60; N -1.36 -0.74 -2.60; N -1.32 -0.81 2.60; Nb 2.16 2.25 -1.27; Nb 3.03 0.74 1.27; Nb -2.16 -2.25 1.27; Nb -3.03 -0.74 -1.27"}, "path": {"about": "Energies here are r²SCAN's with the quicker settings, over form A, which is the lowest with the final ones. These hops can be repeated without end, and each round advances the guest by 2.65 Å along [1 1 0] on average.", "forms": {"A": {"energy, eV": 0.0, "form": "The guest is on a site of N, 0.41 Å from its centre. Empty or shared site: Nb (1.8 Å from the guest). An atom of Nb (2.5 Å from the guest) lies off the sites, 2.14 Å from an atom of N. An atom of N (3.3 Å from the guest) lies off the sites, 2.14 Å from an atom of Nb."}, "B": {"energy, eV": 0.2, "form": "The guest lies off the sites, 1.77 Å from the nearest. Empty or shared sites: Nb (1.8 Å from the guest), Nb (1.8 Å from the guest). An atom of Nb (2.4 Å from the guest) lies off the sites, 2.11 Å from an atom of N. An atom of Nb (2.4 Å from the guest) lies off the sites, 2.11 Å from an atom of N."}}, "hops": [{"from": "B", "to": "B", "in which": "the guest moves 1.81 Å", "top, eV": 0.8}, {"from": "B", "to": "B", "in which": "the guest moves 1.09 Å", "top, eV": 0.33}]}, "notes_on_the_results": {"doubts": ["With the quicker settings r²SCAN also found a structure 1.22 eV under the lowest interstitial, in which the defect has come apart or disordered the host. It isn't counted."]}, "run_times": ["r²SCAN relaxation of the perfect supercell, in our DFT code (108 atoms): 61 s on 16 vCPUs (AMD EPYC).", "r²SCAN single points at the full cutoff, on the fine mesh with a search for lower electronic states, and on the coarse mesh, in our DFT code (108 atoms): 679 s on 16 vCPUs (AMD EPYC).", "single points in PBEsol, RPBE, optB86b-vdW, in our DFT code (108 atoms): 146 s on 8 vCPUs (AMD EPYC).", "relaxations of a reference crystal or molecule in each functional, in our DFT code, 8 runs (1 to 9 atoms): 7 to 87 s each on 8 vCPUs (AMD EPYC).", "a search for forms and paths with the learned potential PET-OMat-S 1.0, which only proposes structures (109 atoms): 1,164 s on 8 vCPUs (Intel Xeon).", "a stretch of the search for the lowest path, which is many r²SCAN relaxations and elastic bands, in our DFT code (109 atoms): 401 s on one H100.", "r²SCAN single points at the full cutoff, on the fine mesh with a search for lower electronic states, and on the coarse mesh, in our DFT code, 4 runs (109 atoms): 32 to 42 s each on one H100.", "single points in PBEsol, RPBE, optB86b-vdW, in our DFT code (109 atoms): 27 s on one H100."]}